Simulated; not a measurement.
{"formula": "BaCrS3", "space_group": "Cm", "property": "magnetic ground state among collinear orders", "method": {"name": "r²SCAN", "program": "dft", "known_error": "On metals of V to Ni other than oxides and halides in our tests, it told rightly whether a magnet has a net moment or is an antiferromagnet in 82 of 96, made strong magnets' net moments 14% too large on average, and gave moments to 13 of 22 that have no magnetic order. Its competing phases and elements may have used any of our builds. Put on one zero, their energies agreed within 0.13 meV per atom in nine of ten, but about one magnetic run in fifty ended in another state."}, "notes": ["The moments are spins alone, and a site's is that within a sphere whose radius is about 0.4 of its atom's shortest bond.", "A label such as Cr2 counts that element's sites, in the structure's order.", "The polarisation is averaged over about 0.1 eV.", "Moments that are too large can reverse the polarisation's sign, as they do in iron.", "In our tests r²SCAN made most magnetic metals' net moments too large, a few by over half. A weak moment can be several times too large, and even a large one may not be real.", "Without a U, r²SCAN can turn an insulating sulfide or selenide with moments into a metal, as r²SCAN did GaV₄S₈ in our tests, though most such metals had no gap in HSE06 either."], "caution": "Some of these results are doubtful; see the notes after them.", "values": {"magnetic_order": "ferromagnetic", "kind_of_order_is_decided_in_this_method": true, "net_moment_μB_per_formula_unit": 2.01, "magnetisation_T": 0.21, "site_moments_μB": {"Cr2": 2.34, "Cr1": 2.33, "S2": -0.14, "S1": -0.11, "S4": -0.18, "S3": -0.15}, "spin_polarisation_at_fermi_level_percent": 88, "list_of_orders": [{"order": "parallel spins", "energy_meV_per_magnetic_atom": 0}, {"order": "spins opposed in all of the Cr–Cr pairs at 2.87 Å, none at 6.69 Å and all at 6.72 Å", "energy_meV_per_magnetic_atom": 6.2}, {"order": "spins opposed in none of the Cr–Cr pairs at 2.87 Å, none at 6.69 Å and half at 6.72 Å", "energy_meV_per_magnetic_atom": 10.5}, {"order": "spins opposed in none of the Cr–Cr pairs at 2.87 Å, none at 6.69 Å and all at 6.72 Å", "energy_meV_per_magnetic_atom": 17.8}]}, "structure": {"cell": {"a": 11.788, "b": 6.566, "c": 5.801, "beta": 95.79}, "sites": [["Ba", "2a", 0, 0, 0], ["Ba", "2a", 0.3281, 0, 0.5048], ["Cr", "2a", 0.6556, 0, 0.7372], ["Cr", "2a", 0.6678, 0, 0.2656], ["S", "2a", 0.505, 0, 0.9728], ["S", "2a", 0.8236, 0, 0.5429], ["S", "4b", 0.0791, 0.2528, 0.4818], ["S", "4b", 0.2458, 0.2583, 0.0178]], "relaxed_in": "r²SCAN", "starting_structure": "a guess, made by putting other elements into another crystal's structure, and relaxing or resizing it with learned potentials"}, "ground_state": {"method": "r²SCAN", "program": "dft", "energy_above_hull_meV_per_atom": 91}, "notes_on_the_results": {"notes": ["By their coarse meshes of k-points, the list's energies can be several meV off.", "The crystal's relaxation began in space group Cmc2_1 with 10 atoms in the primitive cell, and didn't keep that symmetry.", "This is the lowest state found from 11 collinear starts. The list's distances and energies, per Cr, are from rougher runs with fewer k-points, on the structure to which parallel spins first relaxed. With the two compared states relaxed and with the full k-points, the best other state (spins opposed in half of the pairs at 2.87 Å, none at 6.69 Å and none at 6.72 Å) lies 4.1 meV per Cr higher. The list leaves out further states, from +25 up.", "Parallel spins gain 8.9 meV per Cr by a distortion that changes the crystal's symmetry, to which an opposed order led, and the comparison allows for that.", "It isn't a half-metal: the minority spin has a gap of 0.62 eV, but the Fermi level lies 0.06 eV below it."]}}